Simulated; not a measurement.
{"series": "Diffusion of Cr along grain boundaries of Cu (fcc)", "what_changes": "the boundary", "about": "These values are gathered from the members' own records, and the series may have further members that aren't given here. A pair of members is compared in the methods that have both. The methods disagree on it if two put it in opposite orders, each by more than any stated margin, and it's otherwise too close to tell if one is within that margin. Signs are counted likewise. A percentage is null where the mean size is within the margin. Agreement between methods doesn't show that they're right.", "quantities": [{"quantity": "activation energy in the easiest direction, in eV", "methods_and_checks": ["r²SCAN forms and saddles in the DFT code, from a learned potential's search, with the other methods as single points on those structures, scaled to their own lattices. They're at 0 K, with one defect in a small periodic cell. Each activation energy counts from the lowest state in its own cell, so a boundary that binds the mover can have a higher one than the crystal and still carry more. H, B, C, N and O were made to travel only as interstitials. This sort missed its lab check, of activation energies in metals. Differences between guests in one metal were off by 0.41 eV, or 148% of their measured size. Differences between metals' self-diffusion were off by 0.50 eV, or 54% of their measured size. Most guests' measurements are of the triple product, which includes segregation, and were compared with the route's top over the guest in the perfect crystal. The median of three of our higher-energy boundaries stood for a polycrystal. Each was taken in its easiest direction, though a real polycrystal needs the harder ones too."], "members": [{"member": "Σ3 (111)[1-10] symmetric tilt boundary", "r²SCAN": 1.85, "PBEsol": 2.01, "RPBE": 1.62}, {"member": "Σ11 (113)[1-10] symmetric tilt boundary", "r²SCAN": 1.4, "PBEsol": 1.47, "RPBE": 1.19}, {"member": "Σ3 (112)[1-10] symmetric tilt boundary", "r²SCAN": 1.34, "PBEsol": 1.6, "RPBE": 1.23}, {"member": "Σ5 (310)[001] symmetric tilt boundary", "note": "For Cr as an interstitial, or on a site beside an interstitial Cu atom, at the boundary: in this narrow cell it can travel through its periodic image, by a closed row of displaced atoms or by leaving a part of itself behind, which is no lone defect's route. Such forms, and the hops whose proposed paths do so, were set aside. ", "r²SCAN": 1.64, "PBEsol": 1.4, "RPBE": 1.29}, {"member": "Σ5 (210)[001] symmetric tilt boundary", "r²SCAN": 1.14, "PBEsol": 1.07, "RPBE": 0.92}], "agreement": {"margin": 0.05, "PBEsol against r²SCAN": {"on_each_member's_sign": {"agree": 5, "disagree": 0}, "on_each_pair's_order": {"agree": 7, "disagree": 3}, "mean_difference": 0.036, "mean_absolute_difference_as_percent_of_the_mean_size": 10.9, "mean_absolute_difference_in_changes_between_members_as_percent_of_their_mean_size": 71.5}, "RPBE against r²SCAN": {"on_each_member's_sign": {"agree": 5, "disagree": 0}, "on_each_pair's_order": {"agree": 9, "disagree": 0, "too_close_to_tell": 1}, "mean_difference": -0.224, "mean_absolute_difference_as_percent_of_the_mean_size": 15.2, "mean_absolute_difference_in_changes_between_members_as_percent_of_their_mean_size": 29.1}}}, {"quantity": "segregation energy of the lowest state, in eV (negative where it's bound)", "methods_and_checks": ["r²SCAN forms and saddles in the DFT code, from a learned potential's search, with the other methods as single points on those structures, scaled to their own lattices. They're at 0 K, with one defect in a small periodic cell. Each activation energy counts from the lowest state in its own cell, so a boundary that binds the mover can have a higher one than the crystal and still carry more. H, B, C, N and O were made to travel only as interstitials. This sort missed its lab check, of activation energies in metals. Differences between guests in one metal were off by 0.41 eV, or 148% of their measured size. Differences between metals' self-diffusion were off by 0.50 eV, or 54% of their measured size. Most guests' measurements are of the triple product, which includes segregation, and were compared with the route's top over the guest in the perfect crystal. The median of three of our higher-energy boundaries stood for a polycrystal. Each was taken in its easiest direction, though a real polycrystal needs the harder ones too."], "members": [{"member": "Σ3 (111)[1-10] symmetric tilt boundary", "r²SCAN": 0.03, "PBEsol": 0.03, "RPBE": 0.02}, {"member": "Σ11 (113)[1-10] symmetric tilt boundary", "r²SCAN": -0.12, "PBEsol": -0.06, "RPBE": -0.07}, {"member": "Σ3 (112)[1-10] symmetric tilt boundary", "r²SCAN": -0.18, "PBEsol": -0.11, "RPBE": -0.12}, {"member": "Σ5 (310)[001] symmetric tilt boundary", "note": "For Cr as an interstitial, or on a site beside an interstitial Cu atom, at the boundary: in this narrow cell it can travel through its periodic image, by a closed row of displaced atoms or by leaving a part of itself behind, which is no lone defect's route. Such forms, and the hops whose proposed paths do so, were set aside. ", "r²SCAN": -0.65, "PBEsol": -0.49, "RPBE": -0.46}, {"member": "Σ5 (210)[001] symmetric tilt boundary", "r²SCAN": -0.34, "PBEsol": -0.21, "RPBE": -0.22}], "agreement": {"margin": 0.05, "PBEsol against r²SCAN": {"on_each_member's_sign": {"agree": 4, "disagree": 0, "too_close_to_tell": 1}, "on_each_pair's_order": {"agree": 9, "disagree": 0, "too_close_to_tell": 1}, "mean_difference": 0.084, "mean_absolute_difference_as_percent_of_the_mean_size": 31.8, "mean_absolute_difference_in_changes_between_members_as_percent_of_their_mean_size": 24.7}, "RPBE against r²SCAN": {"on_each_member's_sign": {"agree": 4, "disagree": 0, "too_close_to_tell": 1}, "on_each_pair's_order": {"agree": 9, "disagree": 0, "too_close_to_tell": 1}, "mean_difference": 0.082, "mean_absolute_difference_as_percent_of_the_mean_size": 32.6, "mean_absolute_difference_in_changes_between_members_as_percent_of_their_mean_size": 29.7}}}, {"quantity": "activation energy in the easiest direction less the perfect crystal's, in eV", "methods_and_checks": ["r²SCAN forms and saddles in the DFT code, from a learned potential's search, with the other methods as single points on those structures, scaled to their own lattices. They're at 0 K, with one defect in a small periodic cell. Each activation energy counts from the lowest state in its own cell, so a boundary that binds the mover can have a higher one than the crystal and still carry more. H, B, C, N and O were made to travel only as interstitials. This sort missed its lab check, of activation energies in metals. Differences between guests in one metal were off by 0.41 eV, or 148% of their measured size. Differences between metals' self-diffusion were off by 0.50 eV, or 54% of their measured size. Most guests' measurements are of the triple product, which includes segregation, and were compared with the route's top over the guest in the perfect crystal. The median of three of our higher-energy boundaries stood for a polycrystal. Each was taken in its easiest direction, though a real polycrystal needs the harder ones too."], "members": [{"member": "Σ3 (111)[1-10] symmetric tilt boundary", "r²SCAN": -0.03, "PBEsol": -0.02, "RPBE": -0.03}, {"member": "Σ11 (113)[1-10] symmetric tilt boundary", "r²SCAN": -0.49, "PBEsol": -0.56, "RPBE": -0.46}, {"member": "Σ3 (112)[1-10] symmetric tilt boundary", "r²SCAN": -0.55, "PBEsol": -0.42, "RPBE": -0.41}, {"member": "Σ5 (310)[001] symmetric tilt boundary", "note": "For Cr as an interstitial, or on a site beside an interstitial Cu atom, at the boundary: in this narrow cell it can travel through its periodic image, by a closed row of displaced atoms or by leaving a part of itself behind, which is no lone defect's route. Such forms, and the hops whose proposed paths do so, were set aside. ", "r²SCAN": -0.25, "PBEsol": -0.63, "RPBE": -0.35}, {"member": "Σ5 (210)[001] symmetric tilt boundary", "r²SCAN": -0.75, "PBEsol": -0.96, "RPBE": -0.72}], "agreement": {"margin": 0.05, "PBEsol against r²SCAN": {"on_each_member's_sign": {"agree": 4, "disagree": 0, "too_close_to_tell": 1}, "on_each_pair's_order": {"agree": 7, "disagree": 3}, "mean_difference": -0.104, "mean_absolute_difference_as_percent_of_the_mean_size": 38.6, "mean_absolute_difference_in_changes_between_members_as_percent_of_their_mean_size": 71.3}, "RPBE against r²SCAN": {"on_each_member's_sign": {"agree": 4, "disagree": 0, "too_close_to_tell": 1}, "on_each_pair's_order": {"agree": 9, "disagree": 0, "too_close_to_tell": 1}, "mean_difference": 0.02, "mean_absolute_difference_as_percent_of_the_mean_size": 14.5, "mean_absolute_difference_in_changes_between_members_as_percent_of_their_mean_size": 29.3}}}, {"quantity": "activation energy of that mover's dilute flux in the easiest direction less the perfect crystal's, in eV (with the segregation energy counted)", "methods_and_checks": ["r²SCAN forms and saddles in the DFT code, from a learned potential's search, with the other methods as single points on those structures, scaled to their own lattices. They're at 0 K, with one defect in a small periodic cell. Each activation energy counts from the lowest state in its own cell, so a boundary that binds the mover can have a higher one than the crystal and still carry more. H, B, C, N and O were made to travel only as interstitials. This sort missed its lab check, of activation energies in metals. Differences between guests in one metal were off by 0.41 eV, or 148% of their measured size. Differences between metals' self-diffusion were off by 0.50 eV, or 54% of their measured size. Most guests' measurements are of the triple product, which includes segregation, and were compared with the route's top over the guest in the perfect crystal. The median of three of our higher-energy boundaries stood for a polycrystal. Each was taken in its easiest direction, though a real polycrystal needs the harder ones too."], "members": [{"member": "Σ3 (111)[1-10] symmetric tilt boundary", "r²SCAN": -0.01, "PBEsol": 0.02, "RPBE": 0.0}, {"member": "Σ11 (113)[1-10] symmetric tilt boundary", "r²SCAN": -0.61, "PBEsol": -0.62, "RPBE": -0.53}, {"member": "Σ3 (112)[1-10] symmetric tilt boundary", "r²SCAN": -0.73, "PBEsol": -0.54, "RPBE": -0.53}, {"member": "Σ5 (310)[001] symmetric tilt boundary", "note": "For Cr as an interstitial, or on a site beside an interstitial Cu atom, at the boundary: in this narrow cell it can travel through its periodic image, by a closed row of displaced atoms or by leaving a part of itself behind, which is no lone defect's route. Such forms, and the hops whose proposed paths do so, were set aside. ", "r²SCAN": -0.9, "PBEsol": -1.11, "RPBE": -0.81}, {"member": "Σ5 (210)[001] symmetric tilt boundary", "r²SCAN": -1.09, "PBEsol": -1.17, "RPBE": -0.94}], "agreement": {"margin": 0.05, "PBEsol against r²SCAN": {"on_each_member's_sign": {"agree": 4, "disagree": 0, "too_close_to_tell": 1}, "on_each_pair's_order": {"agree": 9, "disagree": 1}, "mean_difference": -0.016, "mean_absolute_difference_as_percent_of_the_mean_size": 15.6, "mean_absolute_difference_in_changes_between_members_as_percent_of_their_mean_size": 37.1}, "RPBE against r²SCAN": {"on_each_member's_sign": {"agree": 4, "disagree": 0, "too_close_to_tell": 1}, "on_each_pair's_order": {"agree": 9, "disagree": 0, "too_close_to_tell": 1}, "mean_difference": 0.106, "mean_absolute_difference_as_percent_of_the_mean_size": 15.9, "mean_absolute_difference_in_changes_between_members_as_percent_of_their_mean_size": 18.4}}}]}